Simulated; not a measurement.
{"material": "Pna2₁ CdP₂(010) on I23 Bi₁₂SiO₂₀(100)", "family": "junctions of semiconductors and insulators", "design": {"substrate": "Bi12SiO20", "film": "CdP2", "fit": 1}, "method": "One abrupt interface between two stoichiometric slabs in vacuum, at 0 K, with the film strained to the substrate. Indices are on the axes of each space group's standard setting. Each crystal was relaxed beforehand in r²SCAN+rVV10 in VASP. The learned potential PET-MAD ranked its faces and endings, and with D3 chose the arrangement, and but for magnetic metals and some other magnets set the film's thinning and inner displacements and each slab's far face, which DFT holds as they are. r²SCAN+rVV10 in our DFT code (PAW, 480 eV, dipole correction) relaxed up to 6 Å on each side of the interface, and the same atoms of each slab alone, for up to three pairs of endings. The values are those of the pair with the highest work of separation less the cost of its two cuts, which is the potential's less what the bare slabs gain in DFT. That pair's bare substrate is then looked up in a table, made once beforehand, of the slabs that this library's calculations relaxed for the same cut of that face. The lowest in the same cell and on the same k-mesh is taken, unless one on another mesh, or in a smaller cell that tiles this one, is clearly lower. Any with more paired anions is passed over. The table's slab is run as it stands, in this cell and on this k-mesh, and here it's 0.13 J/m² lower than the search's own. So the work of separation, the substrate's bare levels and the dipole are that slab's. The bare film is the search's own, and may not be its lowest. The field that carries the joined cell's band edges to the interface is still fitted with the search's own slab. Band edges are those of the unstrained bulk crystals in HSE06, plus any spin–orbit shift, lined up by the atoms' potentials in each slab's middle, and followed to the interface along any field there. The spin–orbit shifts of Bi₁₂SiO₂₀ are HSE06's own, on that build. They're how far the whole zone's edges move, against the mean potential, when the coupling is turned on. The spin–orbit shifts of CdP₂ are from r²SCAN in VASP.", "check_against_measurements": {"summary": "The valence offsets were compared with published measurements on 103 pairs, whatever face was measured, and the conduction offsets on 40, many of them derived from measured gaps. They were 0.91 and 0.93 eV off (root mean square). Half of the valence offsets were within 0.38 eV, but 19 missed by over 1 eV, and the worst by 3.9 eV. Sorted afterwards, those with a face that is said to be made neutral by a partly filled plane, or with a warning of a field, did no better than predicting no change, and those with a gap of over 6 eV were about 1.2 eV off. The work and the dipole are unchecked. About a fifth of the library was added after this comparison: most of its magnets, ordered alloys and semimetals, every crystal of over 24 atoms, and those with Pr, Nd or a noble gas.", "properties": {"valence offset": {"bar": "missed, with a mean error in a change of 0.92 eV, against a bar of 0.35 and 1.76 for predicting no change", "least_change_taken_as_resolved": "0.95 eV"}, "conduction offset": {"bar": "missed, with a mean error in a change of 0.70 eV, against a bar of 0.35 and 1.42 for predicting no change", "least_change_taken_as_resolved": "0.95 eV"}}}, "warnings": ["Only those faces of Bi₁₂SiO₂₀ that have small cells were tried, so it may have one of lower energy.", "Nothing tests how far the two crystals would react in time, or whether this interface could be grown. Other faces, endings or oxygen contents can give very different values."], "caution": "Some of these results are doubtful; see the notes after them.", "substrate": {"formula": "Bi12SiO20", "space_group": "I23", "lattice_lengths_A": [10.07, 10.07, 10.07], "face": "(100)", "cells_in_the_ending": 1, "outer_planes_before_relaxing": "O₂, Bi₄O₂ at 0.5 Å, O₄ at 1.2 Å, Bi₄O₂ at 1.8 Å", "on_the_relaxed_bare_face": "each element's outermost atom lies at a depth of 0.0 Å for Bi, 0.3 Å for O and 3.9 Å for Si", "hse06_gap_eV": 3.2, "r2scan_rvv10_gap_without_spin_orbit_coupling_eV": 2.82, "spin_orbit_coupling_included": true, "bare_ionisation_energy_eV": null, "bare_electron_affinity_eV": null}, "film": {"formula": "CdP2", "space_group": "Pna2_1", "lattice_lengths_A": [9.919, 5.402, 5.17], "face": "(010)", "cells_in_the_ending": 1, "outer_planes_before_relaxing": "Cd, P at 0.9 Å, P at 1.8 Å, CdP at 2.6 Å (the cut goes through a plane of P₂, and leaves it partly filled, with P)", "on_the_relaxed_bare_face": "each element's outermost atom lies at a depth of 0.0 Å for Cd and 0.4 Å for P", "note": "The lattice lengths are the unstrained crystal's, and the bare levels the strained film's.", "hse06_gap_eV": 2.1, "r2scan_rvv10_gap_without_spin_orbit_coupling_eV": 1.6, "spin_orbit_coupling_included": true, "bare_ionisation_energy_eV": 4.48, "bare_electron_affinity_eV": 2.38}, "fit": "2 cells of CdP₂(010) on 1 of Bi₁₂SiO₂₀(100), with [100] along [001], in 101.4 Å² and 216 atoms; the film is strained by +1.5% and −2.6% in the plane and +0.6% along its normal", "values": {"valence_offset_eV": 1.79, "conduction_offset_eV": 0.69, "work_of_separation_J_per_m2": 0.74, "shortest_distance_across_A": 1.64, "interface_dipole_eV": null, "alignment": "staggered (type II), with the lower conduction edge in Bi₁₂SiO₂₀ and the higher valence edge in CdP₂"}, "standard_errors": {}, "definitions": {"valence_offset_eV": "The film's valence edge less the substrate's.", "conduction_offset_eV": "The film's conduction edge less the substrate's.", "work_of_separation_J_per_m2": "The energy to part the interface into two relaxed slabs, with the film still strained.", "shortest_distance_across_A": "The shortest distance between an atom of the substrate and one of the film.", "interface_dipole_eV": "How far joining raises the film's levels against the substrate's, from where a common vacuum level puts them."}, "search": ["the learned potential PET-MAD, with D3's dispersion, relaxed 64 placings of 2 pairs of endings, and has a work of separation of 0.88 J/m² for this one, against its own bare slabs", "Bi₁₂SiO₂₀ ends, before relaxing and in one cell of its face, in O₂, Bi₄O₂ at 0.5 Å, O₄ at 1.2 Å, Bi₄O₂ at 1.8 Å", "CdP₂ ends, before relaxing and in one cell of its face, in Cd, P at 0.9 Å, P at 1.8 Å, CdP at 2.6 Å (the cut goes through a plane of P₂, and leaves it partly filled, with P)"], "other_endings": ["with Bi₁₂SiO₂₀ ending in O₂, Bi₄SiO₄ at 1.0 Å, O₂ at 1.9 Å, O₂ at 2.3 Å, the search's own cells rank 0.08 J/m² behind in the same DFT, and that pair was taken no further"], "bonding": "shortest distance across 1.64 Å (P–O, the film's atom first); contacts within 1.17 times their covalent radii and 0.7 Å of both atoms' shortest: P–O 1.0 per nm² at 1.64 Å, Cd–O 3.9 per nm² at 2.25–2.41 Å, P–Bi 1.0 per nm² at 2.75 Å, Cd–Bi 1.0 per nm² at 3.25 Å", "structure": {"cell_A": [[10.07, 0.0, 0.0], [0.0, 10.07, 0.0], [0.0, 0.0, 53.76]], "symbols": "O O Bi Bi O O Si O O Bi Bi O O O O Bi Bi Bi Bi O O O O O O O O Bi Bi Bi Bi O O O O Bi Bi O O Si O O Bi Bi O O O O Bi Bi Bi Bi O O O O O O O O Bi Bi Bi Bi O O O O Bi Bi O O Si O O Bi Bi O O O O Bi Bi Bi Bi O O O O O O O O Bi Bi Bi Bi O O O O Bi Bi O O Si O O Bi Bi O O O O Bi Bi Bi Bi O O O O O O O O Bi Bi Bi Bi O O Cd P P P Cd P P Cd P P Cd P P Cd P P Cd P P Cd P P Cd P P Cd P P Cd P P Cd P P Cd P P Cd P P P Cd Cd P P P Cd P P Cd P P Cd P P Cd P P Cd P P Cd P P Cd P P Cd P P Cd P P Cd P P Cd P P Cd P P P Cd", "substrate_atoms": 132, "positions_from_the_learned_potential_A": [[1.05, 0.92, 7.09], [9.02, 9.15, 7.09], [8.55, 3.18, 8.18], [1.53, 6.9, 8.18], [6.2, 7.88, 7.87], [3.87, 2.19, 7.86], [0.0, 10.07, 7.91], [3.35, 7.79, 8.35], [6.72, 2.29, 8.35], [1.94, 2.8, 7.79], [8.13, 7.27, 7.79], [0.87, 9.04, 8.88], [9.2, 1.03, 8.88], [7.61, 5.08, 9.0], [2.47, 5.0, 9.0], [6.78, 9.98, 9.5], [3.29, 0.09, 9.51], [4.93, 6.88, 9.44], [5.15, 3.19, 9.44], [8.15, 8.01, 9.8], [1.92, 2.06, 9.8], [9.56, 3.5, 10.11], [0.52, 6.58, 10.11], [4.96, 1.32, 10.38], [5.11, 8.76, 10.38], [3.22, 6.86, 11.02], [6.86, 3.22, 11.03], [9.92, 8.38, 11.05], [0.15, 1.69, 11.05], [2.03, 5.13, 11.07], [8.04, 4.95, 11.07], [2.48, 9.91, 11.47], [7.59, 0.16, 11.46], [6.05, 5.95, 11.91], [4.03, 4.12, 11.9], [3.28, 8.24, 12.7], [6.79, 1.83, 12.7], [1.34, 2.56, 12.71], [8.73, 7.51, 12.71], [5.04, 5.04, 12.84], [8.73, 2.56, 12.98], [1.34, 7.51, 12.98], [6.79, 8.24, 12.99], [3.28, 1.83, 12.99], [5.99, 4.08, 13.8], [4.08, 5.99, 13.8], [2.48, 0.13, 14.18], [7.59, 9.94, 14.18], [1.83, 4.89, 14.6], [8.24, 5.18, 14.6], [9.92, 1.76, 14.67], [0.15, 8.31, 14.67], [3.05, 3.05, 14.83], [7.02, 7.02, 14.83], [4.9, 8.73, 15.32], [5.17, 1.34, 15.32], [9.94, 6.38, 15.4], [0.13, 3.69, 15.4], [8.08, 1.99, 15.89], [1.99, 8.08, 15.89], [4.89, 3.28, 16.05], [5.18, 6.79, 16.05], [6.86, 0.15, 16.12], [3.21, 9.92, 16.12], [7.51, 4.9, 16.54], [2.56, 5.17, 16.54], [0.95, 0.95, 16.93], [9.12, 9.12, 16.93], [8.31, 3.21, 17.73], [1.76, 6.86, 17.73], [6.38, 7.59, 17.74], [3.69, 2.48, 17.74], [0.0, 0.0, 17.88], [3.69, 7.59, 18.01], [6.38, 2.48, 18.01], [1.76, 3.21, 18.02], [8.31, 6.86, 18.02], [0.95, 9.12, 18.83], [9.12, 0.95, 18.83], [7.51, 5.17, 19.22], [2.56, 4.9, 19.22], [6.86, 9.92, 19.64], [3.21, 0.15, 19.64], [4.89, 6.79, 19.71], [5.18, 3.28, 19.71], [8.08, 8.08, 19.86], [1.99, 1.99, 19.86], [9.94, 3.69, 20.35], [0.13, 6.38, 20.35], [4.9, 1.34, 20.44], [5.17, 8.73, 20.44], [3.05, 7.02, 20.93], [7.02, 3.05, 20.93], [9.92, 8.31, 21.09], [0.15, 1.76, 21.09], [1.83, 5.18, 21.15], [8.24, 4.89, 21.15], [2.47, 9.96, 21.59], [7.61, 0.12, 21.59], [6.08, 5.91, 22.15], [4.03, 4.2, 22.18], [3.35, 8.35, 22.69], [6.79, 1.74, 22.73], [1.3, 2.56, 22.82], [8.76, 7.5, 22.84], [5.07, 5.06, 23.08], [8.71, 2.56, 22.97], [1.47, 7.58, 23.16], [6.81, 8.16, 23.17], [3.24, 1.91, 23.11], [5.91, 4.04, 24.09], [4.26, 6.08, 24.11], [2.48, 0.19, 24.29], [7.54, 9.88, 24.3], [1.96, 5.12, 24.68], [8.35, 5.3, 24.8], [9.74, 1.92, 24.72], [0.22, 8.5, 24.67], [3.13, 3.21, 24.96], [6.91, 6.99, 25.02], [4.67, 8.67, 25.72], [5.04, 1.34, 25.31], [10.04, 6.51, 25.38], [0.2, 3.85, 25.31], [7.81, 2.14, 25.68], [1.69, 8.52, 26.28], [5.05, 3.29, 25.94], [4.98, 6.68, 26.21], [6.91, 0.31, 26.26], [3.15, 10.06, 26.26], [7.7, 4.87, 26.8], [2.76, 5.81, 26.49], [7.34, 9.89, 46.67], [8.89, 6.72, 46.17], [7.34, 7.94, 45.11], [9.89, 5.44, 44.72], [5.15, 7.45, 43.95], [8.51, 9.09, 43.66], [3.3, 9.15, 43.54], [0.05, 7.2, 42.83], [4.68, 5.46, 42.44], [2.29, 8.06, 41.95], [7.01, 9.8, 41.68], [3.54, 6.54, 40.95], [8.63, 6.5, 40.75], [1.95, 9.79, 40.04], [7.34, 8.04, 39.83], [9.75, 5.52, 39.19], [5.08, 7.27, 38.98], [8.46, 9.02, 38.27], [3.42, 9.02, 38.03], [0.03, 7.27, 37.32], [4.71, 5.52, 37.11], [2.31, 8.04, 36.47], [6.98, 9.79, 36.26], [3.6, 6.5, 35.55], [8.63, 6.5, 35.31], [1.95, 9.79, 34.6], [7.34, 8.04, 34.4], [9.75, 5.52, 33.75], [5.08, 7.27, 33.54], [8.43, 9.07, 32.84], [3.44, 9.01, 32.61], [10.03, 7.3, 31.9], [4.66, 5.52, 31.7], [2.31, 7.92, 31.09], [6.97, 9.75, 30.73], [3.74, 6.57, 30.04], [8.23, 6.65, 30.15], [1.82, 9.96, 29.69], [7.27, 8.06, 28.77], [9.66, 5.37, 29.18], [8.93, 8.81, 27.56], [0.87, 6.85, 27.52], [7.34, 4.86, 46.67], [8.89, 1.68, 46.17], [7.34, 2.91, 45.11], [9.89, 0.4, 44.72], [5.15, 2.41, 43.95], [8.51, 4.05, 43.66], [3.3, 4.12, 43.54], [0.05, 2.16, 42.83], [4.68, 0.43, 42.44], [2.29, 3.03, 41.95], [7.01, 4.76, 41.68], [3.54, 1.51, 40.95], [8.63, 1.46, 40.75], [1.95, 4.75, 40.04], [7.34, 3.0, 39.83], [9.75, 0.48, 39.19], [5.08, 2.23, 38.98], [8.46, 3.99, 38.27], [3.42, 3.98, 38.03], [0.03, 2.24, 37.32], [4.71, 0.49, 37.11], [2.31, 3.0, 36.47], [6.98, 4.76, 36.26], [3.6, 1.47, 35.55], [8.63, 1.46, 35.31], [1.95, 4.75, 34.6], [7.34, 3.0, 34.4], [9.75, 0.48, 33.75], [5.08, 2.23, 33.54], [8.44, 4.01, 32.84], [3.43, 3.97, 32.65], [10.07, 2.29, 31.87], [4.73, 0.46, 31.67], [2.35, 2.91, 31.12], [6.82, 4.59, 30.83], [3.74, 1.54, 30.07], [8.6, 1.51, 29.88], [2.21, 4.68, 29.26], [7.15, 2.87, 28.94], [9.88, 0.58, 28.38], [8.63, 4.0, 27.81], [1.01, 2.9, 27.58]], "relaxed_positions_A": [[1.05, 0.92, 7.09], [9.02, 9.15, 7.09], [8.55, 3.18, 8.18], [1.53, 6.9, 8.18], [6.2, 7.88, 7.87], [3.87, 2.19, 7.86], [0.0, 10.07, 7.91], [3.35, 7.79, 8.35], [6.72, 2.29, 8.35], [1.94, 2.8, 7.79], [8.13, 7.27, 7.79], [0.87, 9.04, 8.88], [9.2, 1.03, 8.88], [7.61, 5.08, 9.0], [2.47, 5.0, 9.0], [6.78, 9.98, 9.5], [3.29, 0.09, 9.51], [4.93, 6.88, 9.44], [5.15, 3.19, 9.44], [8.15, 8.01, 9.8], [1.92, 2.06, 9.8], [9.56, 3.5, 10.11], [0.52, 6.58, 10.11], [4.96, 1.32, 10.38], [5.11, 8.76, 10.38], [3.22, 6.86, 11.02], [6.86, 3.22, 11.03], [9.92, 8.38, 11.05], [0.15, 1.69, 11.05], [2.03, 5.13, 11.07], [8.04, 4.95, 11.07], [2.48, 9.91, 11.47], [7.59, 0.16, 11.46], [6.05, 5.95, 11.91], [4.03, 4.12, 11.9], [3.28, 8.24, 12.7], [6.79, 1.83, 12.7], [1.34, 2.56, 12.71], [8.73, 7.51, 12.71], [5.04, 5.04, 12.84], [8.73, 2.56, 12.98], [1.34, 7.51, 12.98], [6.79, 8.24, 12.99], [3.28, 1.83, 12.99], [5.99, 4.08, 13.8], [4.08, 5.99, 13.8], [2.48, 0.13, 14.18], [7.59, 9.94, 14.18], [1.83, 4.89, 14.6], [8.24, 5.18, 14.6], [9.92, 1.76, 14.67], [0.15, 8.31, 14.67], [3.05, 3.05, 14.83], [7.02, 7.02, 14.83], [4.9, 8.73, 15.32], [5.17, 1.34, 15.32], [9.94, 6.38, 15.4], [0.13, 3.69, 15.4], [8.08, 1.99, 15.89], [1.99, 8.08, 15.89], [4.89, 3.28, 16.05], [5.18, 6.79, 16.05], [6.86, 0.15, 16.12], [3.21, 9.92, 16.12], [7.51, 4.9, 16.54], [2.56, 5.17, 16.54], [0.95, 0.95, 16.93], [9.12, 9.12, 16.93], [8.31, 3.21, 17.73], [1.76, 6.86, 17.73], [6.38, 7.59, 17.74], [3.69, 2.48, 17.74], [0.0, 0.0, 17.88], [3.69, 7.59, 18.01], [6.38, 2.48, 18.01], [1.76, 3.21, 18.02], [8.31, 6.86, 18.02], [0.95, 9.12, 18.83], [9.12, 0.95, 18.83], [7.51, 5.17, 19.22], [2.56, 4.9, 19.22], [6.86, 9.92, 19.64], [3.21, 0.15, 19.64], [4.89, 6.79, 19.71], [5.18, 3.28, 19.71], [8.08, 8.08, 19.86], [1.99, 1.99, 19.86], [9.94, 3.69, 20.35], [0.13, 6.38, 20.35], [4.9, 1.34, 20.44], [5.17, 8.73, 20.44], [3.05, 7.02, 20.93], [7.02, 3.05, 20.93], [9.92, 8.31, 21.09], [0.15, 1.76, 21.09], [1.83, 5.18, 21.15], [8.24, 4.89, 21.15], [2.48, 9.95, 21.57], [7.53, 0.11, 21.61], [6.05, 5.95, 22.02], [4.08, 4.14, 21.92], [3.35, 8.28, 22.72], [6.82, 1.8, 22.81], [1.32, 2.5, 22.78], [8.73, 7.59, 22.86], [4.97, 5.11, 22.9], [8.78, 2.55, 22.86], [1.39, 7.64, 23.06], [6.79, 8.27, 23.21], [3.27, 1.87, 23.07], [5.78, 4.16, 24.01], [4.03, 6.14, 23.75], [2.61, 0.19, 24.32], [7.43, 10.02, 24.3], [1.96, 5.25, 24.72], [8.33, 5.31, 24.72], [9.78, 2.04, 24.67], [0.23, 8.54, 24.65], [3.07, 3.3, 24.77], [7.01, 7.12, 25.12], [5.01, 8.91, 26.12], [4.98, 1.52, 25.5], [9.97, 6.58, 25.32], [0.08, 4.0, 25.1], [7.76, 2.38, 25.34], [1.86, 8.36, 26.1], [4.83, 3.58, 25.9], [5.68, 7.03, 26.8], [6.86, 0.64, 26.27], [3.17, 10.06, 26.33], [7.8, 4.97, 26.78], [2.61, 5.49, 26.66], [7.31, 9.85, 46.58], [8.86, 6.67, 46.08], [7.31, 7.89, 45.02], [9.86, 5.39, 44.63], [5.11, 7.4, 43.85], [8.48, 9.04, 43.57], [3.27, 9.11, 43.45], [0.02, 7.15, 42.74], [4.65, 5.42, 42.35], [2.26, 8.02, 41.85], [6.98, 9.75, 41.59], [3.51, 6.5, 40.85], [8.6, 6.45, 40.66], [1.92, 9.74, 39.95], [7.31, 7.99, 39.74], [9.72, 5.47, 39.1], [5.04, 7.22, 38.89], [8.43, 8.97, 38.18], [3.39, 8.97, 37.94], [0.0, 7.22, 37.23], [4.68, 5.47, 37.02], [2.27, 7.99, 36.38], [6.95, 9.74, 36.17], [3.56, 6.46, 35.46], [8.6, 6.45, 35.22], [1.92, 9.74, 34.51], [7.31, 7.99, 34.3], [9.72, 5.47, 33.66], [5.04, 7.22, 33.45], [8.43, 9.0, 32.74], [3.39, 8.94, 32.5], [10.05, 7.23, 31.83], [4.69, 5.45, 31.62], [2.33, 7.83, 30.95], [6.94, 9.74, 30.71], [3.85, 6.55, 29.94], [8.27, 6.51, 30.03], [1.81, 9.92, 29.65], [7.37, 8.04, 28.71], [9.77, 5.28, 29.11], [8.93, 8.77, 27.41], [0.85, 6.87, 27.47], [7.31, 4.81, 46.58], [8.86, 1.63, 46.08], [7.31, 2.86, 45.02], [9.86, 0.36, 44.63], [5.11, 2.36, 43.85], [8.48, 4.0, 43.57], [3.27, 4.07, 43.45], [0.02, 2.12, 42.74], [4.65, 0.38, 42.35], [2.26, 2.98, 41.85], [6.98, 4.72, 41.59], [3.51, 1.46, 40.85], [8.6, 1.42, 40.66], [1.92, 4.71, 39.95], [7.31, 2.95, 39.74], [9.72, 0.44, 39.1], [5.04, 2.19, 38.89], [8.43, 3.94, 38.18], [3.39, 3.94, 37.94], [0.0, 2.19, 37.23], [4.68, 0.44, 37.02], [2.27, 2.96, 36.38], [6.95, 4.71, 36.17], [3.56, 1.42, 35.46], [8.6, 1.42, 35.22], [1.92, 4.71, 34.51], [7.31, 2.95, 34.3], [9.72, 0.44, 33.66], [5.04, 2.19, 33.45], [8.44, 3.94, 32.74], [3.37, 3.92, 32.51], [10.1, 2.23, 31.78], [4.7, 0.41, 31.59], [2.35, 2.91, 30.89], [6.82, 4.49, 30.74], [3.77, 1.47, 29.93], [8.55, 1.46, 29.79], [2.46, 4.66, 28.92], [7.2, 2.86, 28.77], [9.84, 0.46, 28.34], [8.74, 3.98, 27.68], [1.19, 2.63, 27.5]], "largest_force_eV_per_A": 0.113}, "notes_on_the_results": {"warnings": ["CdP₂'s bare levels, and so the dipole, are those of its partly filled plane, and may be far from a real surface's. So may the line-up, where the crystals hardly bond.", "The joined cell has rearranged, moving an atom of Cd in CdP₂ by 1.7 Å, and another search could end elsewhere.", "Alone, the slab of Bi₁₂SiO₂₀ has rearranged, moving an atom of O by 1.9 Å. Its bare levels are that slab's, and the work is measured against it.", "The method joins the film to the table's slab again only where under 0.5 J/m² of work is left, so this joined cell is the search's own, and may not be the lowest. A lower one would have a higher work, and could have another line-up and dipole.", "The comparison with measurements had each search's own bare slabs and joined cell, so it doesn't test a work that is found this way.", "The comparison with measurements had no search of the whole zone, and took every spin–orbit shift from r²SCAN, so it doesn't test how the edges of Bi₁₂SiO₂₀ are found here."], "why_null": "Values of bare_ionisation_energy_eV, bare_electron_affinity_eV and interface_dipole_eV that aren't known to be sound are left out."}, "run_times": ["structure search with the learned potential PET-MAD and D3 (216 atoms): 1,008 s on 16 vCPUs (Intel Xeon).", "r²SCAN+rVV10 potentials and edges of a bulk crystal in our DFT code, 2 runs (12 to 33 atoms): 7 to 11 s each on 16 vCPUs (AMD EPYC).", "HSE06 band edges of a bulk crystal in our DFT code (33 atoms): 18 s on 60 vCPUs (AMD EPYC).", "HSE06 band edges of a bulk crystal in our DFT code (12 atoms): 13 s on 16 vCPUs (AMD EPYC).", "r²SCAN+rVV10 relaxation of a slab in our DFT code, 5 runs (84 to 216 atoms): 125 to 2,071 s each on 16 vCPUs (Intel Xeon).", "r²SCAN+rVV10 single point of a slab in our DFT code, 5 runs (84 to 216 atoms): 68 to 290 s each on 16 vCPUs (Intel Xeon).", "r²SCAN+rVV10 single point of the table's slab in our DFT code (132 atoms): 56 s on 16 vCPUs (AMD EPYC).", "HSE06 band edges of Bi₁₂SiO₂₀, at listed points and over the zone, in our DFT code (33 atoms): 38 s on 16 vCPUs (AMD EPYC).", "HSE06 band edges of Bi₁₂SiO₂₀ over the zone, without and with spin–orbit coupling, each started from r²SCAN, in our DFT code (33 atoms): 369 s on 16 vCPUs (Intel Xeon).", "HSE06 band edges of CdP₂, at listed points and over the zone, in our DFT code (12 atoms): 26 s on 16 vCPUs (AMD EPYC)."]}